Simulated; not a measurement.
{"formula": "Ag4HgSi2S7", "space_group": "Cc", "property": "surface energy and band edges", "of": {"face": "(0 0 1)", "terminations": ["Ag, with S at 0.69 Å beneath it as cut", "Ag, with S at 0.97 Å beneath it as cut"]}, "method": {"name": "r²SCAN on a slab", "program": "dft"}, "notes": ["The cut isn't flat, but goes round some atoms.", "The cut breaks 10.4 Ag–S (2.53 to 2.72 Å) and 1.7 Hg–S (2.82 Å) bonds per nm², for the two new faces together.", "The slab's two sides differ, so its energy and stress are their means, and any pair of numbers is in the order of the terminations.", "The slab is bare and stoichiometric. A learned potential (PET-OMat) chose its cut.", "The values leave out spin–orbit coupling.", "The remaining notes are on the crystal's structure and ground state.", "r²SCAN puts Cu's and Ag's filled d levels too high, so such a compound's gap is typically 0.6 to 1.1 eV too narrow, and can close."], "caution": "Some of these results are doubtful; see the notes after them.", "values": {"mean_surface_energy_J_per_m2": null, "ionisation_energy_eV": null, "electron_affinity_eV": null}, "structure": {"cell": {"a": 17.298, "b": 6.697, "c": 10.551, "beta": 92.41}, "sites": [["Ag", "4a", 0, 0.0954, 0], ["Ag", "4a", 0.0646, 0.2739, 0.3649], ["Ag", "4a", 0.2174, 0.3046, 0.0668], ["Ag", "4a", 0.2758, 0.1708, 0.4532], ["Hg", "4a", 0.4316, 0.1592, 0.1908], ["Si", "4a", 0.1395, 0.1824, 0.7101], ["Si", "4a", 0.3482, 0.3282, 0.7813], ["S", "4a", 0.0545, 0.3259, 0.8217], ["S", "4a", 0.1091, 0.1144, 0.1686], ["S", "4a", 0.1616, 0.3414, 0.5456], ["S", "4a", 0.2436, 0.1739, 0.8443], ["S", "4a", 0.316, 0.3674, 0.2509], ["S", "4a", 0.3888, 0.1913, 0.6142], ["S", "4a", 0.4277, 0.2799, 0.9348]], "relaxed_in": "r²SCAN", "starting_structure": "a guess, made by putting other elements into another crystal's structure, and relaxing or resizing it with learned potentials", "slab": {"atoms": 56, "thickness_A": 21.1, "surface_cell": {"a": 6.7, "b": 9.27, "gamma": 111.2}}}, "ground_state": {"method": "r²SCAN", "program": "dft", "energy_above_hull_meV_per_atom": 3, "magnetic_order": "none"}, "notes_on_the_results": {"notes": ["As cut, the slab seems to have an electric field inside, from a polar cut or from charge that passes between its sides, and it wasn't relaxed. Another termination of this face needn't have one. Such a field tilts a slab's levels, and makes its energy depend on its thickness. So its figures are unreliable, and none is given as a value."], "on_the_method": {"known_error": "None applies, since it gives no value."}}, "run_times": {"this_property": ["The learned potential PET-OMat, first guess at the structure, which DFT may not use (28 atoms): 15 s on 4 vCPUs (AMD EPYC).", "The learned potential PET-OMat, screening and relaxations of candidate slabs, 8 runs: from 13 s (at most 128 atoms) to 14 min (at most 128 atoms, 16 faces) on 16 vCPUs (AMD EPYC), summing to 36 min.", "r²SCAN single point, 29 runs: from 13 s (56 atoms, 9 k-points) to 14 min (168 atoms, 27 k-points, cell with vacuum) on 16 vCPUs, summing to 1.7 h.", "r²SCAN single point, 3 runs (28 atoms): from 23 s (18 k-points) to 48 s (24 k-points) on 4 vCPUs (AMD EPYC), summing to 1.7 min.", "r²SCAN single point, 3 runs (252 atoms, cell with vacuum): from 4.1 min (3 k-points) to 15 min (12 k-points) on 32 vCPUs, summing to 33 min.", "r²SCAN relaxation in a fixed cell, 3 runs (cell with vacuum): from 3.7 min (84 atoms, 4 k-points, 13 steps) to 11 min (140 atoms, 9 k-points, 9 steps) on 16 vCPUs (AMD EPYC), summing to 21 min.", "r²SCAN single point with band energies, 2 runs: 14 s (28 atoms, 30 k-points, bands at 1 k-point) and 13 min (140 atoms, 20 k-points, bands at 14 k-points, cell with vacuum) on 16 vCPUs (AMD EPYC).", "r²SCAN single point with band energies (28 atoms, 15 k-points, bands at 1 k-point): 26 s on 4 vCPUs (AMD EPYC).", "HSE06 single point with band energies (28 atoms, 30 k-points, bands at 2 k-points): 74 s on 32 vCPUs (AMD EPYC).", "Together these used 65 vCPU-hours.", "These runs were for 11 cuts of its faces together."]}}